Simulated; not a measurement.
{"subject": "Diffusion of Cl along the Σ3 (111)[1-10] symmetric tilt boundary of Rh (fcc)", "series": ["Solutes and the host's own atoms diffusing along the Σ3 (111)[1-10] symmetric tilt boundary of Rh (fcc), in which the moving element changes", "Diffusion of Cl along grain boundaries of Rh (fcc), in which the boundary changes", "Diffusion of Cl along the Σ3 (111)[1-10] symmetric tilt boundary of metals, in which the host changes"], "method": "Plane-wave PAW r²SCAN, at a cutoff of 450 eV, with no spin–orbit coupling, zero-point energy, tunnelling or entropy. The periodic cell has 144 sites and one defect, 9.3 Å from its images. Its size is fixed, as are the atoms at its second boundary, 13.2 Å away. The perfect crystal's cell has 108 sites, and meshes that are about as dense. A learned potential proposed the defect's forms and the hops between them, some of several atoms at once, within about 4.5 Å of the boundary. An optimiser of ours then relaxed on r²SCAN's forces the forms that might be lowest, and the forms and saddles of the lowest routes, aiming at 0.03 eV/Å, on 6 k-points and with a Gaussian smearing of 0.25 eV. Those runs had no spin. It passed by those of the host's hops that the potential, corrected by the case's DFT results, put about 0.3 eV or more under their route's top. Hops in which atoms pass from site to site in a ring round the cell were left out. Each relaxed hop was traced from end to end, in steps that move no atom by more than about 1 Å, so a short one may have no points but its ends and its top. No frequencies were calculated. Each energy is a single point on 30 k-points, with a search for lower electronic states, extrapolated from a smearing of 0.15 eV. There the program solves a few k-points and interpolates to the rest, and the search's trials take a coarser mesh. The other methods are such single points on r²SCAN's deciding structures, on 30 k-points, scaled to their own volume of Rh: PBEsol (390 eV, lengths × 0.9943) and RPBE (390 eV, lengths × 1.0142). Lengths, charges and moments are r²SCAN's. A route is a chain of hops that carries Cl on without end, at least partly along the named direction, and its migration barrier is its highest point over that defect's lowest form. A guest and its vacancy or extra atom travel together, within about half the cell's width, so routes on which they part are left out. Each activation energy counts from the lowest state in its own cell, so where the boundary binds the mover it can have a higher one than the crystal and still carry more. An activation energy adds the cost of forming that defect from the lowest state of Cl in the same cell, with the host's atoms taken from or given to the perfect crystal.", "known_errors": "In random cases without a gap, a second search, twice as hard and on another potential, changed the easiest direction's value by 0.03 eV on average (2% of the mean value), and by over 0.1 eV in 4 of 32, and the other direction's by 0.02 eV on average (1% of the mean value), and by over 0.1 eV in 3 of 32. In tests, mostly of metals' grain boundaries, a new search in a cell of about twice the area changed the easiest direction's value by 0.15 eV on average (8% of the mean value), and by over 0.1 eV in 7 of 12, and the other direction's by 0.13 eV on average (6% of the mean value), and by over 0.1 eV in 3 of 11. One ordered boundary or interface at 0 K isn't a real one, which is more disordered and has many routes.", "lab_check": "This sort missed its lab check, of activation energies in metals. Differences between guests in one metal were off by 0.41 eV, or 148% of their measured size. Differences between metals' self-diffusion were off by 0.50 eV, or 54% of their measured size. Most guests' measurements are of the triple product, which includes segregation, and were compared with the route's top over the guest in the perfect crystal. The median of three of our higher-energy boundaries stood for a polycrystal. Each was taken in its easiest direction, though a real polycrystal needs the harder ones too.", "clean_boundary": {"method": "r²SCAN", "crystal": "fcc", "sigma": 3, "disorientation_deg": 60.0, "energy_J_m2": 0.133, "excess_volume_A": 0.0, "work_of_separation_J_m2": 4.39, "roomiest_hole_radius_A": 1.9, "roomiest_hole_radius_in_the_bulk_A": 1.9, "repeat_in_coincidence_cells": 1, "found_by": "A search of 3,485 trials on interatomic potentials, ranked by the learned PET-MAD, varied the grains' slide, the boundary's number of atoms and its repeat, at the crystal's composition. r²SCAN relaxed the lowest candidates, and this is the lowest of those that ended soundly, or the simplest that ties with it."}, "in_the_perfect_crystal": [{"defect": "Cl on a site", "searched": {"PET-MAD": {"starts": 5, "forms": 1}, "r²SCAN": {"forms": 1}}, "forms": [{"form": "A", "Cl": {"neighbours_A": {"Rh": [2.41, 2.41, 2.41, 2.41]}, "next_atom_beyond_those_A": 2.79, "Voronoi_volume_A3": 14.2, "from_the_nearest_Rh_site_A": 0.52, "Bader_charge_e": -0.4}, "over_the_lowest_form_eV": {"r²SCAN": 0.0}}], "lowest_form_over_the_lowest_state_of_Cl_here_eV": {"r²SCAN": 0.0, "PBEsol": 0.0, "RPBE": 0.0}}, {"defect": "Cl in place of Rh, with one Rh vacancy", "searched": {"PET-MAD": {"starts": 20, "forms": 5, "paths": 13}, "r²SCAN": {"forms": 2, "paths": 1, "further_tops_looked_at": 1}}, "forms": [{"form": "A", "Cl": {"neighbours_A": {"Rh": [2.36, 2.36, 2.36, 2.36]}, "next_atom_beyond_those_A": 3.04, "Voronoi_volume_A3": 17.0, "from_the_nearest_Rh_site_A": 1.34, "Bader_charge_e": -0.42}, "emptiest_Rh_site_before_it_was_emptied": {"neighbours_A": {"Rh": [2.69, 2.69, 2.69, 2.69, 2.69, 2.69, 2.69, 2.69, 2.69, 2.69, 2.69, 2.69]}, "next_atom_beyond_those_A": 3.8, "Voronoi_volume_A3": 13.7}, "nearest_atom_to_that_site_now_A": 1.35, "Cl_to_that_A": 1.35, "over_the_lowest_form_eV": {"r²SCAN": 0.0}}, {"form": "B", "Cl": {"neighbours_A": {"Rh": [2.41, 2.41, 2.42, 2.42]}, "next_atom_beyond_those_A": 2.76, "Voronoi_volume_A3": 14.3, "from_the_nearest_Rh_site_A": 0.54, "Bader_charge_e": -0.41}, "emptiest_Rh_site_before_it_was_emptied": {"neighbours_A": {"Rh": [2.69, 2.69, 2.69, 2.69, 2.69, 2.69, 2.69, 2.69, 2.69, 2.69, 2.69, 2.69]}, "next_atom_beyond_those_A": 3.8, "Voronoi_volume_A3": 13.7}, "nearest_atom_to_that_site_now_A": 2.59, "Cl_to_that_A": 4.21, "over_the_lowest_form_eV": {"r²SCAN": 1.24}}], "lowest_form_over_the_lowest_state_of_Cl_here_eV": {"r²SCAN": 0.44, "PBEsol": 0.79, "RPBE": 0.46}, "main_hops": [{"hop": 1, "between_forms": ["A", "B"], "atoms_that_move_A": [["Rh", 2.57], ["Cl", 1.02]], "Cl_at_the_top": {"neighbours_A": {"Rh": [2.35, 2.37, 2.38, 2.38, 2.45]}, "next_atom_beyond_those_A": 2.99, "Voronoi_volume_A3": 15.2, "Bader_charge_e": -0.4}, "top_over_its_two_ends_eV": {"r²SCAN": [2.29, 1.04]}, "top_over_the_lowest_form_eV": {"r²SCAN": 2.29}}], "lowest_route_in_any_direction": {"hops_in_a_repeat": 4, "repeat_A": 2.69, "highest_hop": 1, "migration_barrier_eV": {"r²SCAN": 2.29, "PBEsol": 2.39, "RPBE": 2.13}}}, {"defect": "Cl as an interstitial, or on a site beside an interstitial Rh atom", "searched": {"PET-MAD": {"starts": 44, "forms": 3, "paths": 24}, "r²SCAN": {"forms": 2, "paths": 1}}, "forms": [{"form": "A", "Cl": {"neighbours_A": {"Rh": [2.15, 2.15, 2.15, 2.15, 2.15, 2.15]}, "next_atom_beyond_those_A": 3.34, "Voronoi_volume_A3": 9.9, "from_the_nearest_Rh_site_A": 1.9, "Bader_charge_e": -0.42}, "over_the_lowest_form_eV": {"r²SCAN": 0.0}}, {"form": "B", "Cl": {"neighbours_A": {"Rh": [2.06, 2.06, 2.06, 2.06]}, "next_atom_beyond_those_A": 3.18, "Voronoi_volume_A3": 11.9, "from_the_nearest_Rh_site_A": 1.65, "Bader_charge_e": -0.31}, "over_the_lowest_form_eV": {"r²SCAN": 0.41}}], "lowest_form_over_the_lowest_state_of_Cl_here_eV": {"r²SCAN": 2.51, "PBEsol": 2.51, "RPBE": 2.36}, "main_hops": [{"hop": 1, "between_forms": ["B", "A"], "atoms_that_move_A": [["Cl", 1.65]], "Cl_at_the_top": {"neighbours_A": {"Rh": [2.04, 2.04, 2.04, 2.41, 2.61, 2.61, 2.62]}, "next_atom_beyond_those_A": 3.12, "Voronoi_volume_A3": 11.1, "Bader_charge_e": -0.4}, "top_over_its_two_ends_eV": {"r²SCAN": [0.95, 1.36]}, "top_over_the_lowest_form_eV": {"r²SCAN": 1.36}}], "lowest_route_in_any_direction": {"hops_in_a_repeat": 2, "repeat_A": 2.69, "highest_hop": 1, "migration_barrier_eV": {"r²SCAN": 1.36, "PBEsol": 1.51, "RPBE": 1.23}}}], "at_the_boundary": [{"defect": "Cl on a site", "searched": {"PET-MAD": {"starts": 15, "forms": 3}, "r²SCAN": {"forms": 3}}, "forms": [{"form": "A", "Cl": {"height_A": 0.0, "neighbours_A": {"Rh": [2.35, 2.36, 2.49, 2.5]}, "next_atom_beyond_those_A": 2.76, "Voronoi_volume_A3": 14.2, "from_the_nearest_Rh_site_A": 0.5, "Bader_charge_e": -0.4}, "over_the_lowest_form_eV": {"r²SCAN": 0.0}}, {"form": "B", "Cl": {"height_A": 2.68, "neighbours_A": {"Rh": [2.38, 2.38, 2.38]}, "next_atom_beyond_those_A": 2.77, "Voronoi_volume_A3": 14.2, "from_the_nearest_Rh_site_A": 0.48, "Bader_charge_e": -0.4}, "over_the_lowest_form_eV": {"r²SCAN": 0.07}}], "lowest_form_over_the_lowest_state_of_Cl_here_eV": {"r²SCAN": 0.0, "PBEsol": 0.0, "RPBE": 0.0}}, {"defect": "Cl in place of Rh, with one Rh vacancy", "searched": {"PET-MAD": {"starts": 59, "forms": 26, "paths": 117}, "r²SCAN": {"forms": 4, "paths": 2, "further_tops_looked_at": 3}}, "forms": [{"form": "A", "Cl": {"height_A": 0.0, "neighbours_A": {"Rh": [2.35, 2.35, 2.36, 2.37]}, "next_atom_beyond_those_A": 3.05, "Voronoi_volume_A3": 17.0, "from_the_nearest_Rh_site_A": 1.34, "Bader_charge_e": -0.42}, "emptiest_Rh_site_before_it_was_emptied": {"height_A": 0.0, "neighbours_A": {"Rh": [2.69, 2.69, 2.69, 2.69, 2.69, 2.69, 2.69, 2.69, 2.69, 2.69, 2.69, 2.69]}, "next_atom_beyond_those_A": 3.8, "Voronoi_volume_A3": 13.8}, "nearest_atom_to_that_site_now_A": 1.35, "Cl_to_that_A": 1.35, "over_the_lowest_form_eV": {"r²SCAN": 0.0}}, {"form": "B", "Cl": {"height_A": 0.47, "neighbours_A": {"Rh": [2.37, 2.37, 2.37]}, "next_atom_beyond_those_A": 2.76, "Voronoi_volume_A3": 14.4, "from_the_nearest_Rh_site_A": 0.47, "Bader_charge_e": -0.39}, "emptiest_Rh_site_before_it_was_emptied": {"height_A": 0.0, "neighbours_A": {"Rh": [2.69, 2.69, 2.69, 2.69, 2.69, 2.69, 2.69, 2.69, 2.69, 2.69, 2.69, 2.69]}, "next_atom_beyond_those_A": 3.8, "Voronoi_volume_A3": 13.8}, "nearest_atom_to_that_site_now_A": 2.54, "Cl_to_that_A": 5.38, "over_the_lowest_form_eV": {"r²SCAN": 1.28}}], "lowest_form_over_the_lowest_state_of_Cl_here_eV": {"r²SCAN": 0.22, "PBEsol": 0.55, "RPBE": 0.26}, "main_hops": [{"hop": 1, "between_forms": ["A", "one that isn't listed"], "atoms_that_move_A": [["Rh", 2.49], ["Cl", 0.87]], "Cl_at_the_top": {"height_A": 0.0, "neighbours_A": {"Rh": [2.33, 2.36, 2.36, 2.36, 2.46]}, "next_atom_beyond_those_A": 3.06, "Voronoi_volume_A3": 15.3, "Bader_charge_e": -0.39}, "top_over_the_lowest_form_eV": {"r²SCAN": 1.92}}, {"hop": 2, "between_forms": ["A", "B"], "atoms_that_move_A": [["Rh", 2.52], ["Cl", 1.44]], "Cl_at_the_top": {"height_A": 0.0, "neighbours_A": {"Rh": [2.41, 2.41, 2.42, 2.43]}, "next_atom_beyond_those_A": 2.85, "Voronoi_volume_A3": 15.3, "Bader_charge_e": -0.42}, "top_over_its_two_ends_eV": {"r²SCAN": [2.0, 0.72]}, "top_over_the_lowest_form_eV": {"r²SCAN": 2.0}}], "lowest_route_along_[1-10]": {"hops_in_a_repeat": 10, "repeat_A": {"[1-10]": 1.34, "[11-2]": 2.33}, "highest_hop": 2, "migration_barrier_eV": {"r²SCAN": 2.0, "PBEsol": 2.08, "RPBE": 1.86}}, "lowest_route_along_[11-2]": {"hops_in_a_repeat": 10, "repeat_A": {"[1-10]": 1.34, "[11-2]": 2.33}, "highest_hop": 2, "migration_barrier_eV": {"r²SCAN": 2.0, "PBEsol": 2.08, "RPBE": 1.86}}}, {"defect": "Cl as an interstitial, or on a site beside an interstitial Rh atom", "searched": {"PET-MAD": {"starts": 85, "forms": 9, "paths": 94}, "r²SCAN": {"forms": 4, "paths": 3, "further_tops_looked_at": 2}}, "forms": [{"form": "A", "Cl": {"height_A": 1.03, "neighbours_A": {"Rh": [2.14, 2.15, 2.15, 2.18, 2.18, 2.18]}, "next_atom_beyond_those_A": 3.29, "Voronoi_volume_A3": 10.0, "from_the_nearest_Rh_site_A": 1.86, "Bader_charge_e": -0.43}, "over_the_lowest_form_eV": {"r²SCAN": 0.0}}, {"form": "B", "Cl": {"height_A": 3.27, "neighbours_A": {"Rh": [2.15, 2.15, 2.15, 2.15, 2.15, 2.15]}, "next_atom_beyond_those_A": 3.32, "Voronoi_volume_A3": 9.9, "from_the_nearest_Rh_site_A": 1.88, "Bader_charge_e": -0.43}, "over_the_lowest_form_eV": {"r²SCAN": 0.18}}, {"form": "C", "Cl": {"height_A": 3.72, "neighbours_A": {"Rh": [2.06, 2.07, 2.07, 2.07]}, "next_atom_beyond_those_A": 3.12, "Voronoi_volume_A3": 11.9, "from_the_nearest_Rh_site_A": 1.52, "Bader_charge_e": -0.31}, "over_the_lowest_form_eV": {"r²SCAN": 0.48}}], "lowest_form_over_the_lowest_state_of_Cl_here_eV": {"r²SCAN": 2.39, "PBEsol": 2.46, "RPBE": 2.29}, "main_hops": [{"hop": 1, "between_forms": ["B", "C"], "atoms_that_move_A": [["Cl", 1.61]], "Cl_at_the_top": {"height_A": 3.34, "neighbours_A": {"Rh": [2.05, 2.08, 2.08]}, "next_atom_beyond_those_A": 2.42, "Voronoi_volume_A3": 11.2, "Bader_charge_e": -0.41}, "top_over_its_two_ends_eV": {"r²SCAN": [1.09, 0.79]}, "top_over_the_lowest_form_eV": {"r²SCAN": 1.27}}], "lowest_route_along_[1-10]": {"hops_in_a_repeat": 2, "repeat_A": {"[1-10]": 1.34, "[11-2]": 2.33}, "highest_hop": 1, "migration_barrier_eV": {"r²SCAN": 1.27, "PBEsol": 1.37, "RPBE": 1.13}}, "lowest_route_along_[11-2]": {"hops_in_a_repeat": 2, "repeat_A": {"[1-10]": 1.34, "[11-2]": 2.33}, "highest_hop": 1, "migration_barrier_eV": {"r²SCAN": 1.27, "PBEsol": 1.37, "RPBE": 1.13}}}], "result": {"in the perfect crystal": {"carried_in_r²SCAN_by": "Cl in place of Rh, with one Rh vacancy", "activation_energy_eV": {"r²SCAN": 2.73, "PBEsol": 3.18, "RPBE": 2.6}}, "along [1-10]": {"carried_in_r²SCAN_by": "Cl in place of Rh, with one Rh vacancy", "activation_energy_eV": {"r²SCAN": 2.22, "PBEsol": 2.63, "RPBE": 2.11}}, "along [11-2]": {"carried_in_r²SCAN_by": "Cl in place of Rh, with one Rh vacancy", "activation_energy_eV": {"r²SCAN": 2.22, "PBEsol": 2.63, "RPBE": 2.11}}, "segregation_energy_eV_negative_if_bound": {"r²SCAN": -0.1, "PBEsol": -0.1, "RPBE": -0.09}, "easiest_top_over_the_lowest_state_in_the_perfect_crystal_eV": {"r²SCAN": 2.12, "PBEsol": 2.53, "RPBE": 2.03}, "easiest_direction_less_the_perfect_crystal_eV": {"r²SCAN": -0.51, "PBEsol": -0.55, "RPBE": -0.48}, "agreement": "The methods agree on the sign. In r²SCAN, PBEsol and RPBE the activation energy is lower along the boundary. They span 0.07 eV, or 13% of the largest.", "with_the_segregation_energy_counted": {"about": "That difference plus the segregation energy is the change in the activation energy of the flux of Cl, while it's dilute and in equilibrium with the perfect crystal. A strongly bound one soon fills its sites, and then gains less.", "easiest_direction_less_the_perfect_crystal_eV": {"r²SCAN": -0.61, "PBEsol": -0.64, "RPBE": -0.57}, "agreement": "The methods agree on the sign. In r²SCAN, PBEsol and RPBE that flux has a lower activation energy along the boundary. They span 0.07 eV, or 11% of the largest."}, "log10_rates": {"about": "The common logarithm of (kT/h) exp(−E/kT), per second, with that activation energy as E. The prefactor is assumed, and entropies and correlation are left out, so it may be off by a few powers of ten.", "at_100_C": {"easiest direction": {"r²SCAN": -17.1, "PBEsol": -22.6, "RPBE": -15.6, "spread": 7.0}, "perfect crystal": {"r²SCAN": -24.0, "PBEsol": -30.1, "RPBE": -22.2, "spread": 7.9}}, "at_400_C": {"easiest direction": {"r²SCAN": -3.5, "PBEsol": -6.5, "RPBE": -2.7, "spread": 3.8}, "perfect crystal": {"r²SCAN": -7.3, "PBEsol": -10.7, "RPBE": -6.3, "spread": 4.4}}}}, "structures": {"of": "Cl in place of Rh, with one Rh vacancy, at the boundary, relaxed in r²SCAN", "cell_A": [[8.0623, 4.6548, 0.0], [-8.0623, 4.6548, 0.0], [0.0, 0.0, 26.3366]], "boundary_at_z_A": 13.17, "symbols": "Rh Rh Rh Rh Rh Rh Rh Rh Rh Rh Rh Rh Rh Rh Rh Rh Rh Rh Rh Rh Rh Rh Rh Rh Rh Rh Rh Rh Rh Rh Rh Rh Rh Rh Rh Rh Rh Rh Rh Rh Rh Rh Rh Rh Rh Rh Rh Rh Rh Rh Rh Rh Rh Rh Rh Rh Rh Rh Rh Rh Rh Rh Rh Rh Rh Rh Rh Rh Rh Rh Rh Rh Rh Rh Rh Rh Rh Rh Rh Rh Rh Rh Rh Rh Rh Rh Rh Rh Rh Rh Rh Rh Rh Rh Rh Rh Rh Rh Rh Rh Rh Rh Rh Rh Rh Rh Rh Rh Rh Rh Rh Rh Rh Rh Rh Rh Rh Rh Rh Rh Rh Rh Rh Rh Rh Rh Rh Rh Rh Rh Rh Rh Rh Rh Rh Rh Rh Rh Rh Rh Rh Rh Cl", "lowest_form_A": [[-3.36, 5.82, 0.0], [-2.02, 3.49, 0.0], [-0.67, 5.82, 0.0], [0.67, 8.15, 0.0], [0.67, 3.49, 0.0], [2.02, 5.82, 0.0], [3.36, 8.15, 0.0], [2.02, 1.16, 0.0], [3.36, 3.49, 0.0], [4.7, 5.82, 0.0], [6.05, 3.49, 0.0], [7.39, 5.82, 0.0], [-4.7, 5.04, 2.2], [-2.02, 6.59, 4.39], [-3.36, 5.82, 6.59], [-4.71, 5.04, 8.78], [-2.01, 6.61, 10.96], [-2.01, 6.61, 15.38], [-4.71, 5.04, 17.56], [-3.36, 5.82, 19.75], [-2.02, 6.59, 21.95], [-4.7, 5.04, 24.14], [-3.36, 2.72, 2.2], [-0.68, 4.26, 4.39], [-2.02, 3.49, 6.59], [-3.36, 2.71, 8.78], [-0.66, 4.26, 10.96], [-0.66, 4.26, 15.38], [-3.36, 2.71, 17.56], [-2.02, 3.49, 19.75], [-0.67, 4.26, 21.95], [-3.36, 2.71, 24.14], [-2.02, 5.04, 2.2], [0.67, 6.59, 4.39], [-0.68, 5.82, 6.58], [-2.02, 5.04, 8.77], [0.68, 6.6, 10.96], [-0.68, 5.81, 13.17], [0.68, 6.6, 15.37], [-2.02, 5.04, 17.57], [-0.68, 5.82, 19.76], [0.67, 6.59, 21.95], [-2.02, 5.04, 24.14], [-0.67, 7.37, 2.2], [2.01, 8.92, 4.39], [0.66, 8.14, 6.59], [-0.67, 7.37, 8.78], [2.01, 8.94, 10.97], [0.65, 8.14, 13.17], [2.01, 8.94, 15.36], [-0.67, 7.37, 17.56], [0.66, 8.14, 19.74], [2.01, 8.92, 21.95], [-0.67, 7.37, 24.14], [-0.67, 2.71, 2.2], [2.01, 4.26, 4.39], [0.67, 3.48, 6.59], [-0.68, 2.72, 8.79], [2.01, 4.26, 10.98], [0.65, 3.47, 13.17], [2.01, 4.26, 15.36], [-0.68, 2.72, 17.55], [0.67, 3.48, 19.74], [2.01, 4.27, 21.95], [-0.67, 2.71, 24.14], [0.67, 5.04, 2.2], [3.36, 6.59, 4.39], [2.01, 5.81, 6.59], [0.68, 5.05, 8.78], [3.37, 6.58, 10.97], [2.0, 5.8, 13.17], [3.37, 6.58, 15.36], [0.67, 5.05, 17.56], [2.01, 5.81, 19.74], [3.36, 6.59, 21.95], [0.67, 5.04, 24.14], [2.01, 7.37, 2.2], [4.7, 8.92, 4.39], [3.35, 8.14, 6.58], [2.02, 7.37, 8.79], [4.72, 8.93, 10.93], [3.28, 8.1, 13.17], [4.72, 8.93, 15.41], [2.02, 7.37, 17.55], [3.35, 8.14, 19.76], [4.7, 8.92, 21.95], [2.01, 7.37, 24.14], [0.67, 0.39, 2.2], [3.36, 1.94, 4.39], [2.01, 1.16, 6.59], [0.67, 0.39, 8.78], [3.36, 1.94, 10.99], [2.02, 1.16, 13.17], [3.36, 1.94, 15.35], [0.67, 0.39, 17.55], [2.01, 1.16, 19.75], [3.36, 1.94, 21.95], [0.67, 0.39, 24.13], [2.01, 2.72, 2.2], [4.7, 4.26, 4.39], [3.36, 3.49, 6.58], [2.01, 2.71, 8.78], [4.7, 4.25, 10.98], [3.37, 3.46, 13.17], [4.7, 4.25, 15.36], [2.01, 2.71, 17.56], [3.36, 3.49, 19.75], [4.7, 4.26, 21.95], [2.01, 2.71, 24.14], [3.36, 5.04, 2.2], [6.04, 6.59, 4.39], [4.7, 5.82, 6.59], [3.36, 5.04, 8.78], [6.04, 6.6, 10.99], [4.7, 5.82, 13.17], [6.04, 6.6, 15.35], [3.36, 5.04, 17.55], [4.7, 5.82, 19.75], [6.04, 6.59, 21.95], [3.36, 5.04, 24.13], [4.7, 2.72, 2.2], [7.39, 4.26, 4.39], [6.04, 3.5, 6.59], [4.7, 2.71, 8.79], [7.38, 4.26, 10.98], [6.01, 3.48, 13.17], [7.38, 4.27, 15.36], [4.7, 2.71, 17.55], [6.04, 3.5, 19.74], [7.39, 4.26, 21.95], [4.7, 2.72, 24.14], [6.04, 5.04, 2.2], [8.73, 6.59, 4.39], [7.39, 5.82, 6.58], [6.04, 5.04, 8.78], [8.72, 6.6, 10.98], [7.37, 5.84, 13.17], [8.72, 6.6, 15.36], [6.04, 5.04, 17.56], [7.39, 5.82, 19.75], [8.73, 6.59, 21.95], [6.04, 5.04, 24.14], [-2.73, 4.63, 13.17]], "top_of_the_easiest_route_A": [[-3.36, 5.82, 0.0], [-2.02, 3.49, 0.0], [-0.67, 5.82, 0.0], [0.67, 8.15, 0.0], [0.67, 3.49, 0.0], [2.02, 5.82, 0.0], [3.36, 8.15, 0.0], [2.02, 1.16, 0.0], [3.36, 3.49, 0.0], [4.7, 5.82, 0.0], [6.05, 3.49, 0.0], [7.39, 5.82, 0.0], [-4.7, 5.04, 2.2], [-2.02, 6.59, 4.39], [-3.36, 5.82, 6.59], [-4.71, 5.05, 8.78], [-2.0, 6.62, 10.95], [-2.0, 6.62, 15.38], [-4.71, 5.04, 17.56], [-3.36, 5.82, 19.75], [-2.02, 6.59, 21.95], [-4.7, 5.04, 24.14], [-3.36, 2.72, 2.2], [-0.67, 4.26, 4.39], [-2.02, 3.49, 6.58], [-3.37, 2.72, 8.77], [-0.67, 4.25, 11.0], [-0.67, 4.25, 15.34], [-3.37, 2.72, 17.57], [-2.02, 3.49, 19.76], [-0.67, 4.27, 21.94], [-3.36, 2.71, 24.14], [-2.02, 5.04, 2.2], [0.67, 6.59, 4.39], [-0.68, 5.82, 6.59], [-2.01, 5.04, 8.78], [0.66, 6.6, 10.97], [-0.68, 5.81, 13.17], [0.66, 6.6, 15.37], [-2.01, 5.04, 17.55], [-0.68, 5.82, 19.74], [0.67, 6.59, 21.95], [-2.02, 5.04, 24.14], [-0.67, 7.37, 2.2], [2.01, 8.92, 4.39], [0.66, 8.15, 6.6], [-0.67, 7.37, 8.77], [2.0, 8.95, 10.98], [0.66, 8.16, 13.17], [1.99, 8.95, 15.35], [-0.67, 7.37, 17.56], [0.66, 8.15, 19.74], [2.01, 8.92, 21.95], [-0.67, 7.37, 24.14], [-0.67, 2.71, 2.2], [2.01, 4.26, 4.39], [0.67, 3.48, 6.59], [-0.68, 2.72, 8.78], [2.04, 4.27, 10.96], [0.86, 3.56, 13.17], [2.04, 4.27, 15.38], [-0.68, 2.72, 17.56], [0.67, 3.48, 19.74], [2.01, 4.26, 21.95], [-0.67, 2.71, 24.14], [0.67, 5.04, 2.2], [3.36, 6.59, 4.39], [2.01, 5.82, 6.59], [0.68, 5.04, 8.78], [3.35, 6.6, 10.96], [2.02, 5.84, 13.17], [3.35, 6.6, 15.37], [0.68, 5.04, 17.56], [2.01, 5.82, 19.75], [3.36, 6.59, 21.95], [0.67, 5.04, 24.13], [2.01, 7.37, 2.2], [4.7, 8.92, 4.39], [3.36, 8.14, 6.58], [2.01, 7.38, 8.78], [4.71, 8.92, 10.95], [3.31, 8.11, 13.17], [4.71, 8.92, 15.39], [2.01, 7.38, 17.55], [3.35, 8.14, 19.75], [4.7, 8.92, 21.95], [2.01, 7.37, 24.13], [0.67, 0.39, 2.2], [3.36, 1.94, 4.39], [2.02, 1.16, 6.59], [0.67, 0.4, 8.79], [3.34, 1.95, 10.98], [1.96, 1.15, 13.17], [3.34, 1.95, 15.36], [0.67, 0.4, 17.55], [2.02, 1.16, 19.75], [3.36, 1.94, 21.95], [0.67, 0.39, 24.14], [2.01, 2.71, 2.2], [4.7, 4.26, 4.39], [3.35, 3.48, 6.59], [2.0, 2.72, 8.79], [4.72, 4.24, 10.98], [3.42, 3.45, 13.17], [4.72, 4.24, 15.36], [2.0, 2.72, 17.55], [3.35, 3.48, 19.74], [4.7, 4.26, 21.95], [2.01, 2.71, 24.13], [3.36, 5.04, 2.2], [6.04, 6.59, 4.39], [4.7, 5.82, 6.57], [3.36, 5.05, 8.77], [6.0, 6.56, 10.92], [4.69, 5.8, 13.17], [6.0, 6.56, 15.42], [3.36, 5.04, 17.56], [4.7, 5.82, 19.76], [6.04, 6.59, 21.95], [3.36, 5.04, 24.14], [4.7, 2.72, 2.2], [7.39, 4.26, 4.39], [6.04, 3.49, 6.58], [4.7, 2.71, 8.79], [7.39, 4.28, 11.0], [6.09, 3.57, 13.17], [7.39, 4.28, 15.34], [4.7, 2.71, 17.55], [6.04, 3.49, 19.76], [7.39, 4.26, 21.95], [4.7, 2.72, 24.14], [6.05, 5.04, 2.2], [8.73, 6.59, 4.39], [7.39, 5.82, 6.58], [6.05, 5.04, 8.77], [8.69, 6.59, 11.03], [6.72, 7.3, 13.17], [8.69, 6.59, 15.31], [6.05, 5.03, 17.57], [7.39, 5.82, 19.75], [8.73, 6.59, 21.94], [6.05, 5.04, 24.14], [-3.01, 5.14, 13.17]]}, "run_times": ["search for forms and paths on the learned potential PET-MAD, 20 runs (107 to 145 atoms): 2 to 721 s each on 8 vCPUs (AMD EPYC, Intel Xeon).", "search for forms and paths on the learned potential PET-MAD, 2 runs (143 to 145 atoms): 603 to 1,303 s each on 16 vCPUs (Intel Xeon).", "r²SCAN relaxations of forms, paths and saddles in the DFT code, 15 runs (143 to 145 atoms): 313 to 1,876 s each on 16 vCPUs (AMD EPYC, Intel Xeon).", "r²SCAN single point, with a search for lower electronic states, in the DFT code, 10 runs (107 to 145 atoms): 35 to 81 s each on one H100.", "PBEsol stresses of the perfect crystal, for its lattice, in the DFT code (1 atoms): 6 s on 16 vCPUs (AMD EPYC).", "PBEsol single point, with a search for lower electronic states, in the DFT code, 4 runs (109 to 144 atoms): 217 to 966 s each on 16 vCPUs (AMD EPYC, AMD EPYC 9755, Intel Xeon).", "RPBE stresses of the perfect crystal, for its lattice, in the DFT code (1 atoms): 5 s on 16 vCPUs (AMD EPYC).", "RPBE single point, with a search for lower electronic states, in the DFT code, 4 runs (109 to 144 atoms): 337 to 772 s each on 16 vCPUs (Intel Xeon, Intel Xeon 6975P-C).", "r²SCAN single point, with a search for lower electronic states, in the DFT code, 7 runs (109 to 143 atoms): 240 to 3,588 s each on 16 vCPUs (AMD EPYC, Intel Xeon).", "PBEsol single point, with a search for lower electronic states, in the DFT code, 5 runs (108 to 145 atoms): 30 to 40 s each on one H100.", "RPBE single point, with a search for lower electronic states, in the DFT code, 5 runs (108 to 145 atoms): 20 to 43 s each on one H100.", "r²SCAN single point, with a search for lower electronic states, in the DFT code, 2 runs (108 to 144 atoms): 39 to 54 s each on one H200.", "r²SCAN relaxations of forms, paths and saddles in the DFT code, 7 runs (107 to 109 atoms): 386 to 1,886 s each on 8 vCPUs (AMD EPYC, Intel Xeon).", "PBEsol single point, with a search for lower electronic states, in the DFT code, 2 runs (107 atoms): 249 to 360 s each on 8 vCPUs (AMD EPYC, Intel Xeon).", "RPBE single point, with a search for lower electronic states, in the DFT code, 2 runs (107 atoms): 237 to 432 s each on 8 vCPUs (AMD EPYC, Intel Xeon).", "PBEsol single point, with a search for lower electronic states, in the DFT code (108 atoms): 25 s on one H200.", "RPBE single point, with a search for lower electronic states, in the DFT code (108 atoms): 25 s on one H200."]}